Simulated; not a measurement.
{"property": "nucleation of a metal on a surface: a small cluster, flat against heaped", "metal": "Mo", "atoms": 2, "substrate": "Ti(0001)", "series": ["Mo clusters on Ti(0001), by the number of atoms", "Clusters of 2 atoms on Ti(0001), by the metal", "Clusters of 2 Mo atoms, by the substrate"], "slab": "The slab was cut from the bulk crystal, and its lowest 32 atoms are held. Its cell has 64 atoms.", "method": "Plane-wave PAW DFT, with a dipole correction, a 3×3 k-mesh and 0.15 eV of Gaussian smearing, from which the energies are extrapolated to none. PBEsol (cutoff 420 eV) chose the structures. r²SCAN+rVV10 (450 eV) and RPBE (420 eV) relaxed those again wherever they give a value, with no wider search. Each of these has its own lattice constant, with r²SCAN+rVV10's c/a. In the DFT code each final energy had a search for lower electronic states with collinear spins, which doesn't try every magnetic order. There is no spin–orbit, zero-point or thermal term, and no vibrations were calculated. The free atom is in each method's lowest state, which needn't be the real atom's.", "search": "The learned potentials PET-MAD-S v1.6.0 and PET-OMat-S v1.0.0 (with D3) relaxed 200 random, grown and altered starts, and any that split or came within 4.3 Å of its periodic image was dropped. PBEsol at 420 eV on a 2×2 k-mesh shifted off Γ began to relax 5 of their low structures, and went on with 4, of which 2 had the full settings. A potential also chose some of the relaxations' steps, but every structure here ends on DFT's own forces (at most 0.06 eV/Å, or 0.08 in the other relaxed methods).", "definitions": "A cluster is heaped if an atom sits on top of others, or stands over 1.2 Å above one and clearly further from the slab, so an upright one counts. Any other is called flat, and can be tilted, puckered or even three-dimensional. Either may be a saddle. One under which a bond of the slab has parted counts apart, as reacted. Reactions, alloying and defects weren't searched for. But for their difference, the energies are of the lower of flat and heaped, and a positive binding is a gain.", "known_errors": "This method missed our own marks against measurements. In r²SCAN+rVV10, dimers' binding on metals had a median error of 47% (0.09 eV; always guessing the measured median gives 34%), too strong in 6 of 14, with the right sign in 10 of 11 changes over 0.1 eV. Lone atoms' binding, nearly all on metals, had a median error of 26% (0.53 eV; always guessing the measured median gives 15%), too strong in 21 of 26, with the right sign in 48 of 62 changes over 0.1 eV. Whether the flat cluster of six is the lower gave the observed wetting in 50 of 59 pairs, and wrongly said 'wets' in 9 and 'does not wet' in 0, while guessing that metals alone are wetted gets 50. No nitride, silica or passivated face was among these. A search of twice the effort from another seed, on 25 random pairs of this sort, ended over 0.1 eV lower for 8 of 129 structures and as much higher for 1 (by at most 1.2 eV, or 11% of that one's binding against free atoms). It found 6 forms that the first hadn't, and missed 3. With a denser mesh (and a metal one layer thicker) or a wider sheet, the binding per atom of 12 clusters of four against free atoms moved by at most 0.09 eV (2%). Heaped less flat moved by at most 0.11 eV (10% of its mean size), but for one case whose new search missed the lowest heap, by 2.0 eV.", "doubts": ["Some of these results are doubtful; see the notes after them."], "energies_eV": {"binding per atom, against lone adatoms": {"PBEsol": 0.29, "r²SCAN+rVV10": 0.44, "RPBE": 0.38}, "binding of the last atom, against a lone adatom": {"PBEsol": 0.58, "r²SCAN+rVV10": 0.88, "RPBE": 0.77}, "energy per atom over the bulk metal": {"PBEsol": 1.23, "r²SCAN+rVV10": 1.5, "RPBE": 1.08}, "binding per atom, against free atoms": {"PBEsol": 5.89, "r²SCAN+rVV10": 4.49, "RPBE": 4.57}}, "agreement_on_the_sign": {"binding per atom, against lone adatoms": "all 3 methods agree"}, "forms_not_found": {"heaped": "The potentials' search gave no heaped structure, so DFT tried none."}, "structures_in_PBEsol": {"surface_cell_ang": [[11.6, 0.0], [5.8, 10.05]], "flat": {"shape": "a line", "raised_atoms": 0, "distances_between_neighbours_ang": [2.26], "each_atom's_nearest_in_the_slab_ang": ["Ti 2.40, Ti 2.54", "Ti 2.38, Ti 2.60"], "heights_over_the_clean_slab's_highest_atom_but_H_ang": [1.81, 1.78], "largest_move_of_a_slab_atom_but_H_ang": 0.34, "atoms'_Hirshfeld_moments_muB": [0.0, 0.0], "moment_of_the_cell_muB": 12.7, "work_function_eV": 4.21, "binding_within_the_cluster_lifted_off_and_frozen_eV": 3.61, "binding_of_that_frozen_cluster_to_the_slab_eV": 8.17, "distance_to_its_periodic_image_ang": 9.4, "atoms_from_its_middle_ang": ["Mo -0.70 0.88 0.02", "Mo 0.70 -0.88 -0.02"], "nearest_slab_atoms_ang": ["Ti -0.43 -0.86 -2.11", "Ti -1.80 1.61 -1.99", "Ti 1.11 1.48 -1.66", "Ti 2.57 -0.87 -1.82", "Ti 1.11 -3.32 -1.71", "Ti -3.09 -0.78 -1.52"]}}, "lone_adatom": {"binding_against_the_free_atom_eV": {"PBEsol": 5.6, "r²SCAN+rVV10": 4.05, "RPBE": 4.19}, "in_PBEsol": {"each_atom's_nearest_in_the_slab_ang": ["Ti 2.35, Ti 2.35, Ti 2.37"], "heights_over_the_clean_slab's_highest_atom_but_H_ang": [1.51], "largest_move_of_a_slab_atom_but_H_ang": 0.22, "atoms'_Hirshfeld_moments_muB": [0.0], "moment_of_the_cell_muB": 12.4, "work_function_eV": 4.33}}, "free_atom's_unpaired_electrons": {"PBEsol": 6.0, "r²SCAN+rVV10": 6.0, "RPBE": 6.0}, "bulk_metal_cohesive_energy_eV": {"PBEsol": 7.12, "r²SCAN+rVV10": 5.99, "RPBE": 5.65}, "clean_slab_in_PBEsol": {"work_function_eV": 4.47}, "notes_on_the_results": {"doubts": ["Under the lone adatom, the slab's own moment changed by -5 μB in PBEsol.", "Under the flat cluster, the slab's own moment changed by -4 μB in PBEsol.", "The program questioned the state or energy of the lone adatom in PBEsol (unconfirmed_state), the flat cluster in PBEsol (unconfirmed_state) and the clean slab in PBEsol (unconfirmed_state).", "The clean slab is magnetic in PBEsol, r²SCAN+rVV10 and RPBE, which may be an artefact, and the energies there include whatever of that magnetism the metal quenches."]}, "run_times": ["search for a cluster's structures on the learned potential PET-MAD-S v1.6.0, 2 runs (65 to 66 atoms): 156 to 403 s each on 8 vCPUs (AMD EPYC).", "search for a cluster's structures on the learned potential PET-OMat-S v1.0.0, 2 runs (65 to 66 atoms): 145 to 185 s each on 8 vCPUs (AMD EPYC, Intel Xeon).", "PBEsol points of a first look at a cluster (first steps chosen on PET-MAD-S v1.6.0, corrected to them), in the DFT code, 3 runs (65 to 66 atoms): 391 to 460 s each on 8 vCPUs (AMD EPYC).", "PBEsol points of a first look at a cluster (first steps chosen on PET-OMat-S v1.0.0, corrected to them), in the DFT code, 4 runs (65 to 66 atoms): 441 to 577 s each on 8 vCPUs (AMD EPYC, Intel Xeon).", "PBEsol points that relax a cluster (first steps chosen on PET-OMat-S v1.0.0, corrected to them), in the DFT code, 4 runs (65 to 66 atoms): 256 to 460 s each on 8 vCPUs (AMD EPYC).", "PBEsol points that relax a cluster (first steps chosen on PET-MAD-S v1.6.0, corrected to them), in the DFT code (66 atoms): 778 s on 8 vCPUs (Intel Xeon).", "PBEsol points that relax a cluster, with the search for lower states (first steps chosen on PET-MAD-S v1.6.0, corrected to them), in the DFT code, 2 runs (65 to 66 atoms): 1,722 to 2,195 s each on 16 vCPUs (AMD EPYC).", "PBEsol points that relax a cluster, with the search for lower states (first steps chosen on PET-OMat-S v1.0.0, corrected to them), in the DFT code, 2 runs (65 to 66 atoms): 1,743 to 1,978 s each on 16 vCPUs (AMD EPYC).", "r²SCAN+rVV10 points that relax a cluster, with the search for lower states (first steps chosen on PET-MAD-S v1.6.0, corrected to them), in the DFT code, 2 runs (65 to 66 atoms): 1,157 to 1,875 s each on 16 vCPUs (AMD EPYC, Intel Xeon).", "RPBE points that relax a cluster, with the search for lower states (first steps chosen on PET-MAD-S v1.6.0, corrected to them), in the DFT code, 2 runs (65 to 66 atoms): 547 to 674 s each on 16 vCPUs (AMD EPYC, Intel Xeon).", "PBEsol single points of a cluster lifted off its slab, with the search for lower states, in the DFT code (2 atoms): 14 s on 8 vCPUs (AMD EPYC).", "r²SCAN+rVV10 relaxation of a bulk metal in the DFT code, 2 runs (1 to 2 atoms): 9 to 12 s each on 8 vCPUs (AMD EPYC).", "r²SCAN+rVV10 relaxation of a clean slab (64 atoms): 1,666 s on 16 vCPUs (AMD EPYC).", "PBEsol relaxation of a bulk metal in the DFT code, 2 runs (1 to 2 atoms): 7 to 9 s each on 8 vCPUs (AMD EPYC).", "PBEsol relaxation of a clean slab, 2 runs (64 atoms): 190 to 1,103 s each on 16 vCPUs (AMD EPYC).", "test of whether clusters break a slab's bonds, on the learned potential PET-MAD-S v1.6.0 (68 atoms): 151 s on 4 vCPUs (AMD EPYC).", "test of whether clusters break a slab's bonds, on the learned potential PET-OMat-S v1.0.0 (68 atoms): 124 s on 4 vCPUs (AMD EPYC).", "RPBE relaxation of a bulk metal in the DFT code, 2 runs (1 to 2 atoms): 7 to 9 s each on 8 vCPUs (AMD EPYC).", "RPBE relaxation of a clean slab, 2 runs (64 atoms): 91 to 288 s each on 16 vCPUs (AMD EPYC).", "PBEsol single point of a clean slab, with the search for lower states, in the DFT code (64 atoms): 1,028 s on 16 vCPUs (AMD EPYC).", "PBEsol states of a free atom in the DFT code (1 atoms): 10 s on 8 vCPUs (AMD EPYC).", "r²SCAN+rVV10 single point of a clean slab, with the search for lower states, in the DFT code (64 atoms): 422 s on 16 vCPUs (AMD EPYC).", "r²SCAN+rVV10 states of a free atom in the DFT code (1 atoms): 25 s on 8 vCPUs (AMD EPYC).", "RPBE single point of a clean slab, with the search for lower states, in the DFT code (64 atoms): 314 s on 16 vCPUs (AMD EPYC).", "RPBE states of a free atom in the DFT code (1 atoms): 9 s on 8 vCPUs (AMD EPYC)."]}